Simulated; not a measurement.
{"material": "P4₂/nmc ZrO₂(100) on F-43m GaP(100)", "family": "junctions of semiconductors and insulators", "design": {"substrate": "GaP", "film": "ZrO2 P4_2/nmc", "fit": 1}, "method": "One abrupt interface between two stoichiometric slabs in vacuum, at 0 K, with the film strained to the substrate. Indices are on the axes of each space group's standard setting. Each crystal was relaxed beforehand in r²SCAN+rVV10 in VASP. The learned potential PET-MAD ranked its faces and endings, and with D3 chose the arrangement, and but for magnetic metals and some other magnets set the film's thinning and inner displacements and each slab's far face, which DFT holds as they are. r²SCAN+rVV10 in our DFT code (PAW, 480 eV, dipole correction) relaxed up to 6 Å on each side of the interface, and the same atoms of each slab alone, for up to three pairs of endings. The values are those of the pair with the highest work of separation less the cost of its two cuts, which is the potential's less what the bare slabs gain in DFT. Band edges are those of the unstrained bulk crystals in HSE06, plus any spin–orbit shift from r²SCAN in VASP, lined up by the atoms' potentials in each slab's middle, and followed to the interface along any field there.", "check_against_measurements": {"summary": "The valence offsets were compared with published measurements on 103 pairs, whatever face was measured, and the conduction offsets on 40, many of them derived from measured gaps. They were 0.91 and 0.93 eV off (root mean square). Half of the valence offsets were within 0.38 eV, but 19 missed by over 1 eV, and the worst by 3.9 eV. Sorted afterwards, those with a face that is said to be made neutral by a partly filled plane, or with a warning of a field, did no better than predicting no change, and those with a gap of over 6 eV were about 1.2 eV off. The work and the dipole are unchecked. About a fifth of the library was added after this comparison: most of its magnets, ordered alloys and semimetals, every crystal of over 24 atoms, and those with Pr, Nd or a noble gas.", "properties": {"valence offset": {"bar": "missed, with a mean error in a change of 0.92 eV, against a bar of 0.35 and 1.76 for predicting no change", "least_change_taken_as_resolved": "0.95 eV"}, "conduction offset": {"bar": "missed, with a mean error in a change of 0.70 eV, against a bar of 0.35 and 1.42 for predicting no change", "least_change_taken_as_resolved": "0.95 eV"}}}, "known_limit": "Our DFT code often warns that a k-mesh, which is shifted off Γ, lacks the crystal's symmetry. For 107 bulk crystals with that warning, the HSE06 gaps were within 0.1 eV of VASP's. Its effect on the slabs is untested.", "warnings": ["Nothing tests how far the two crystals would react in time, or whether this interface could be grown. Other faces, endings or oxygen contents can give very different values."], "caution": "Some of these results are doubtful; see the notes after them.", "substrate": {"formula": "GaP", "space_group": "F-43m", "lattice_lengths_A": [5.434, 5.434, 5.434], "face": "(100)", "cells_in_the_ending": 2, "outer_planes_before_relaxing": "Ga, P₂ at 1.4 Å, Ga₂ at 2.7 Å", "on_the_relaxed_bare_face": "each element's outermost atom lies at a depth of 0.0 Å for Ga and 0.2 Å for P", "hse06_gap_eV": 2.21, "r2scan_rvv10_gap_without_spin_orbit_coupling_eV": 1.79, "spin_orbit_coupling_included": true, "bare_ionisation_energy_eV": 5.3, "bare_electron_affinity_eV": 3.08}, "film": {"formula": "ZrO2", "space_group": "P4_2/nmc", "lattice_lengths_A": [3.596, 3.596, 5.201], "face": "(100)", "cells_in_the_ending": 1, "outer_planes_before_relaxing": "ZrO₂, ZrO₂ at 1.8 Å", "on_the_relaxed_bare_face": "each element's outermost atom lies at a depth of 0.0 Å for O and 0.4 Å for Zr", "note": "The lattice lengths are the unstrained crystal's, and the bare levels the strained film's.", "hse06_gap_eV": 5.69, "r2scan_rvv10_gap_without_spin_orbit_coupling_eV": 4.58, "spin_orbit_coupling_included": true, "bare_ionisation_energy_eV": 7.35, "bare_electron_affinity_eV": 1.66}, "fit": "3 cells of ZrO₂(100) on 4 of GaP(100), with [001] along [001], in 59.1 Å² and 155 atoms; the film is strained by +4.5% and +0.8% in the plane and −1.0% along its normal", "values": {"valence_offset_eV": -3.36, "conduction_offset_eV": 0.12, "work_of_separation_J_per_m2": 1.33, "shortest_distance_across_A": 1.89, "interface_dipole_eV": -1.31, "alignment": "between types I and II, as the two conduction edges are nearly level"}, "standard_errors": {}, "definitions": {"valence_offset_eV": "The film's valence edge less the substrate's.", "conduction_offset_eV": "The film's conduction edge less the substrate's.", "work_of_separation_J_per_m2": "The energy to part the interface into two relaxed slabs, with the film still strained.", "shortest_distance_across_A": "The shortest distance between an atom of the substrate and one of the film.", "interface_dipole_eV": "How far joining raises the film's levels against the substrate's, from where a common vacuum level puts them."}, "search": ["the learned potential PET-MAD, with D3's dispersion, relaxed 32 placings of 2 pairs of endings, and has a work of separation of 1.36 J/m² for this one", "GaP(100) is made neutral by a partly filled outer plane, and ends, before relaxing and in 2 cells of its face, in Ga, P₂ at 1.4 Å, Ga₂ at 2.7 Å", "ZrO₂ ends, before relaxing and in one cell of its face, in ZrO₂, ZrO₂ at 1.8 Å"], "other_endings": ["in the same DFT with GaP ending in P, Ga₂ at 1.4 Å, P₂ at 2.7 Å, which ranks 0.87 J/m² behind: valence offset −3.12 eV, conduction offset +0.36 eV, dipole −1.61 eV and work of separation 0.83 J/m², with a bare ionisation energy of 5.84 eV for GaP and O–P nearest across (its joined cell's furthest atom, of O, moved 0.95 Å; less sure, for states deep in a bare slab's gap and a rearranged bare slab)"], "bonding": "shortest distance across 1.89 Å (O–Ga, the film's atom first); contacts within 1.17 times their covalent radii and 0.7 Å of both atoms' shortest: O–Ga 5.1 per nm² at 1.89–2.05 Å, Zr–P 6.8 per nm² at 2.82–3.03 Å", "structure": {"cell_A": [[3.843, 3.843, 0.0], [-7.685, 7.685, 0.0], [0.0, 0.0, 50.4]], "symbols": "Ga P P Ga Ga P P Ga Ga P P Ga Ga P P Ga Ga P P Ga Ga P P Ga Ga P P Ga Ga P P Ga Ga P P Ga Ga P P Ga Ga P P Ga Ga P P Ga Ga P P Ga Ga P P Ga Zr O O Zr O O Zr O O Zr O O Zr O O Zr O O Zr O O Zr O O Zr O O Zr O O Zr O O Zr O O Zr O O Zr O O Zr O O Zr O O Zr O O Zr O O Zr O O Zr O O Zr O O Zr O O Zr O O Zr O O Zr O O Zr O O Zr O O Zr O O Zr O O Zr O O Zr O O Zr O O Zr O O", "substrate_atoms": 56, "positions_from_the_learned_potential_A": [[-1.92, 5.77, 6.74], [-1.92, 3.59, 6.87], [1.92, 4.1, 6.87], [-3.84, 3.84, 8.31], [0.0, 3.84, 8.31], [-0.0, 5.76, 9.7], [0.01, 1.92, 9.7], [-5.76, 9.61, 11.05], [-1.92, 1.92, 11.05], [-1.92, 3.84, 12.41], [1.92, 3.84, 12.41], [-0.0, 0.0, 13.76], [0.0, 3.84, 13.76], [0.0, 5.76, 15.12], [0.0, 1.92, 15.12], [-1.92, 5.76, 16.48], [-1.92, 1.92, 16.48], [-1.92, 3.84, 17.84], [1.92, 3.84, 17.84], [-0.0, 0.01, 19.26], [0.02, 3.81, 19.21], [0.04, 5.76, 20.49], [0.02, 1.94, 20.65], [1.92, 1.94, 22.11], [-1.96, 2.01, 21.96], [-2.19, 4.02, 23.26], [2.01, 3.98, 23.36], [-0.11, 4.22, 24.24], [1.92, 1.92, 6.74], [-5.76, 7.43, 6.87], [-1.92, 7.94, 6.87], [-7.68, 7.68, 8.31], [-3.84, 7.68, 8.31], [-3.84, 9.61, 9.7], [-3.84, 5.76, 9.7], [-1.92, 5.76, 11.05], [-5.76, 5.76, 11.05], [-5.76, 7.69, 12.41], [-1.92, 7.69, 12.41], [-3.84, 3.84, 13.76], [-3.84, 7.69, 13.76], [-3.84, 9.61, 15.12], [-3.84, 5.76, 15.12], [-5.76, 9.61, 16.48], [-5.76, 5.76, 16.48], [-5.76, 7.69, 17.84], [-1.92, 7.69, 17.84], [0.0, 7.68, 19.17], [-3.86, 7.72, 19.18], [-3.88, 9.59, 20.62], [-3.86, 5.78, 20.45], [-1.92, 5.75, 21.74], [-1.89, 9.54, 21.86], [-5.82, 7.5, 23.36], [-1.62, 7.58, 23.18], [-3.66, 7.14, 24.03], [2.25, 4.65, 43.31], [0.18, 5.14, 43.66], [-1.9, 3.06, 43.61], [-0.9, 4.06, 42.13], [1.22, 3.61, 41.88], [-0.65, 1.75, 41.79], [-1.2, 1.21, 39.87], [0.71, 5.67, 39.87], [-1.22, 3.73, 40.05], [-0.48, 4.48, 38.23], [1.51, 3.91, 38.22], [-0.41, 1.99, 38.22], [-1.14, 1.26, 36.45], [0.71, 5.67, 36.44], [-1.21, 3.74, 36.45], [-0.48, 4.48, 34.67], [1.51, 3.91, 34.67], [-0.41, 1.99, 34.67], [-1.14, 1.26, 32.89], [0.71, 5.67, 32.89], [-1.21, 3.74, 32.89], [-0.48, 4.48, 31.11], [1.51, 3.91, 31.11], [-0.41, 1.99, 31.11], [2.6, 5.08, 29.44], [0.63, 5.68, 29.3], [-1.29, 3.81, 29.34], [-0.6, 4.4, 27.49], [1.46, 3.96, 27.51], [-0.45, 1.99, 27.75], [2.67, 4.98, 26.0], [0.57, 5.64, 25.56], [-0.79, 3.27, 25.74], [-0.31, 7.21, 43.31], [-2.38, 7.7, 43.66], [-4.46, 5.62, 43.61], [-3.46, 6.62, 42.13], [-1.35, 6.17, 41.88], [-3.21, 4.31, 41.79], [-3.76, 3.77, 39.87], [-1.85, 8.24, 39.87], [-3.78, 6.29, 40.05], [-3.04, 7.04, 38.23], [-1.05, 6.47, 38.22], [-2.97, 4.55, 38.22], [-3.7, 3.82, 36.45], [-1.85, 8.23, 36.44], [-3.77, 6.3, 36.45], [-3.04, 7.04, 34.67], [-1.05, 6.47, 34.67], [-2.97, 4.55, 34.67], [-3.7, 3.82, 32.89], [-1.85, 8.23, 32.89], [-3.77, 6.3, 32.89], [-3.04, 7.04, 31.11], [-1.05, 6.47, 31.11], [-2.97, 4.55, 31.11], [-3.67, 3.87, 29.34], [-1.8, 8.27, 29.28], [-3.59, 6.23, 29.27], [-3.12, 7.08, 27.46], [-1.14, 6.4, 27.33], [-2.91, 4.32, 27.38], [-0.12, 7.63, 25.74], [-2.02, 8.34, 25.97], [-3.8, 6.16, 25.63], [-2.87, 9.77, 43.31], [-4.94, 10.26, 43.66], [-7.02, 8.18, 43.61], [-6.02, 9.18, 42.13], [-3.91, 8.73, 41.88], [-5.77, 6.87, 41.79], [-6.32, 6.33, 39.87], [-4.41, 10.8, 39.87], [-6.34, 8.86, 40.05], [-5.61, 9.6, 38.23], [-3.61, 9.03, 38.22], [-5.53, 7.11, 38.22], [-6.26, 6.38, 36.45], [-4.41, 10.79, 36.44], [-6.33, 8.86, 36.45], [-5.61, 9.6, 34.67], [-3.61, 9.03, 34.67], [-5.53, 7.11, 34.67], [-6.26, 6.38, 32.89], [-4.41, 10.79, 32.89], [-6.33, 8.86, 32.89], [-5.61, 9.6, 31.11], [-3.61, 9.03, 31.11], [-5.53, 7.11, 31.11], [-6.34, 6.39, 29.38], [-4.45, 10.82, 29.39], [-6.26, 8.8, 29.34], [-5.76, 9.57, 27.48], [-3.72, 9.04, 27.68], [-5.45, 7.02, 27.59], [-6.45, 6.5, 25.95], [-4.58, 10.6, 25.93], [-6.7, 8.65, 25.95]], "relaxed_positions_A": [[-1.92, 5.77, 6.74], [-1.92, 3.59, 6.87], [1.92, 4.1, 6.87], [-3.84, 3.84, 8.31], [0.0, 3.84, 8.31], [-0.0, 5.76, 9.7], [0.01, 1.92, 9.7], [-5.76, 9.61, 11.05], [-1.92, 1.92, 11.05], [-1.92, 3.84, 12.41], [1.92, 3.84, 12.41], [0.0, 0.0, 13.76], [0.0, 3.84, 13.76], [0.0, 5.76, 15.12], [0.0, 1.92, 15.12], [-1.92, 5.76, 16.48], [-1.92, 1.92, 16.48], [-1.92, 3.84, 17.84], [1.92, 3.84, 17.84], [-0.0, 0.01, 19.26], [0.02, 3.81, 19.2], [0.04, 5.75, 20.5], [0.01, 1.95, 20.66], [1.93, 1.94, 22.09], [-1.96, 2.02, 21.98], [-2.2, 4.03, 23.29], [2.01, 3.97, 23.38], [-0.1, 4.22, 24.25], [1.92, 1.92, 6.74], [-5.76, 7.43, 6.87], [-1.92, 7.94, 6.87], [-7.68, 7.68, 8.31], [-3.84, 7.68, 8.31], [-3.84, 9.61, 9.7], [-3.84, 5.76, 9.7], [-1.92, 5.76, 11.05], [-5.76, 5.76, 11.05], [-5.76, 7.69, 12.41], [-1.92, 7.69, 12.41], [-3.84, 3.84, 13.76], [-3.84, 7.69, 13.76], [-3.84, 9.61, 15.12], [-3.84, 5.76, 15.12], [-5.76, 9.61, 16.48], [-5.76, 5.76, 16.48], [-5.76, 7.69, 17.84], [-1.92, 7.69, 17.84], [0.0, 7.68, 19.17], [-3.86, 7.72, 19.18], [-3.88, 9.59, 20.62], [-3.86, 5.78, 20.46], [-1.92, 5.75, 21.75], [-1.89, 9.54, 21.88], [-5.82, 7.52, 23.37], [-1.62, 7.58, 23.2], [-3.66, 7.14, 24.03], [2.24, 4.63, 43.31], [0.17, 5.11, 43.67], [-1.91, 3.03, 43.61], [-0.91, 4.03, 42.14], [1.2, 3.58, 41.88], [-0.66, 1.72, 41.8], [-1.21, 1.18, 39.87], [0.69, 5.65, 39.88], [-1.24, 3.71, 40.05], [-0.5, 4.45, 38.23], [1.49, 3.89, 38.23], [-0.43, 1.97, 38.23], [-1.15, 1.23, 36.45], [0.7, 5.64, 36.45], [-1.23, 3.72, 36.45], [-0.5, 4.45, 34.67], [1.49, 3.89, 34.67], [-0.43, 1.97, 34.67], [-1.15, 1.23, 32.89], [0.7, 5.64, 32.89], [-1.23, 3.72, 32.89], [-0.5, 4.45, 31.11], [1.49, 3.89, 31.11], [-0.43, 1.97, 31.11], [2.59, 5.06, 29.43], [0.63, 5.67, 29.33], [-1.3, 3.8, 29.34], [-0.61, 4.38, 27.48], [1.46, 3.95, 27.53], [-0.46, 1.98, 27.75], [2.67, 4.97, 26.0], [0.58, 5.64, 25.56], [-0.76, 3.26, 25.75], [-0.32, 7.19, 43.31], [-2.39, 7.67, 43.67], [-4.48, 5.6, 43.61], [-3.47, 6.6, 42.14], [-1.36, 6.15, 41.88], [-3.23, 4.28, 41.8], [-3.78, 3.75, 39.87], [-1.87, 8.21, 39.88], [-3.8, 6.27, 40.05], [-3.06, 7.02, 38.23], [-1.07, 6.45, 38.23], [-2.99, 4.53, 38.23], [-3.72, 3.8, 36.45], [-1.87, 8.2, 36.45], [-3.79, 6.28, 36.45], [-3.06, 7.02, 34.67], [-1.07, 6.45, 34.67], [-2.99, 4.53, 34.67], [-3.72, 3.8, 32.89], [-1.87, 8.2, 32.89], [-3.79, 6.28, 32.89], [-3.06, 7.02, 31.11], [-1.07, 6.45, 31.11], [-2.99, 4.53, 31.11], [-3.67, 3.85, 29.32], [-1.8, 8.25, 29.3], [-3.6, 6.22, 29.29], [-3.12, 7.06, 27.46], [-1.14, 6.39, 27.34], [-2.92, 4.33, 27.37], [-0.14, 7.63, 25.72], [-2.06, 8.32, 25.97], [-3.86, 6.16, 25.63], [-2.89, 9.75, 43.31], [-4.96, 10.24, 43.67], [-7.04, 8.16, 43.61], [-6.04, 9.16, 42.14], [-3.92, 8.71, 41.88], [-5.79, 6.85, 41.8], [-6.34, 6.31, 39.87], [-4.43, 10.77, 39.88], [-6.36, 8.83, 40.05], [-5.62, 9.58, 38.23], [-3.63, 9.01, 38.23], [-5.55, 7.09, 38.23], [-6.28, 6.36, 36.45], [-4.43, 10.77, 36.45], [-6.35, 8.84, 36.45], [-5.62, 9.58, 34.67], [-3.63, 9.01, 34.67], [-5.55, 7.09, 34.67], [-6.28, 6.36, 32.89], [-4.43, 10.77, 32.89], [-6.35, 8.84, 32.89], [-5.62, 9.58, 31.11], [-3.63, 9.01, 31.11], [-5.55, 7.09, 31.11], [-6.35, 6.36, 29.37], [-4.46, 10.81, 29.41], [-6.29, 8.8, 29.35], [-5.74, 9.55, 27.49], [-3.72, 9.02, 27.73], [-5.46, 7.03, 27.6], [-6.42, 6.5, 25.93], [-4.55, 10.6, 25.96], [-6.68, 8.65, 25.95]], "largest_force_eV_per_A": 0.052}, "notes_on_the_results": {"warnings": ["GaP's bare levels, and so the dipole, are those of its partly filled plane, and may be far from a real surface's. So may the line-up, where the crystals hardly bond."]}, "run_times": ["structure search with the learned potential PET-MAD and D3 (155 atoms): 495 s on 16 vCPUs (AMD EPYC).", "r²SCAN+rVV10 potentials and edges of a bulk crystal in our DFT code, 2 runs (2 to 6 atoms): 3 to 4 s each on 16 vCPUs (AMD EPYC).", "HSE06 band edges of a bulk crystal in our DFT code, 2 runs (2 to 6 atoms): 6 to 8 s each on 16 vCPUs (AMD EPYC, Intel Xeon).", "r²SCAN+rVV10 relaxation of a slab in our DFT code, 5 runs (56 to 155 atoms): 68 to 596 s each on 16 vCPUs (AMD EPYC, Intel Xeon).", "r²SCAN+rVV10 single point of a slab in our DFT code, 5 runs (56 to 155 atoms): 17 to 249 s each on 16 vCPUs (AMD EPYC, Intel Xeon)."]}